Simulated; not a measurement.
{"series": "Core-level shifts of the host's atoms around a guest on a site of Si next to an interstitial F in silicon", "what_changes": "the guest and the charge, and with them at times the shape or the kind of site", "about": "These values are gathered from the members' own records, and the series may have further members that aren't given here. A pair of members is compared in the methods that have both. The methods disagree on it if two put it in opposite orders, each by more than any stated margin, and it's otherwise too close to tell if one is within that margin. Signs are counted likewise. A percentage is null where the mean size is within the margin. Agreement between methods doesn't show that they're right.", "quantities": [{"quantity": "the Si 2p shift of the defect's own Si, or else of the one whose bonds it changes most, or if our count of bonds finds none, of the one within 5.5 Å that has the largest initial-state shift, against its own site in the perfect crystal (or, if it's on none, the mean of the sites), in eV", "methods_and_checks": ["Each is a ΔSCF shift in VASP, with a whole core hole, on r²SCAN's structure in a cell of 216 sites, and is positive for a higher binding energy. A small v is a vacancy. This method missed its lab check: r²SCAN's shifts of hosts' atoms were a mean 56% off those measured for the same bonds at surfaces, at interfaces and in films, mostly too large at charged defects and too small at neutral ones, and its shifts of guests were 89% off. That of Si–H in silicon had the wrong sign, and no metal's line was checked. In our tests on a few gas molecules, the frozen core of this PAW file for Si made Si 2p shifts about 10% larger than all-electron ΔSCF's in PySCF with bonds to F or Cl, and about 20% with bonds to O. With one k-point, atoms that should be alike beside a deep defect in silicon can differ in their places and shifts, and the most shifted of them is the one given. "], "members": [{"member": "Al_Si–F_i(0)", "note": "The Si is on or near a site of its own, 1.7 Å from the nearest part of the defect, and has 1 F at 1.69 Å and 3 Si at 2.33 Å.", "r²SCAN": 1.3, "HSE06": 1.33, "PBEsol": 1.15}, {"member": "As_Si–F_i(0)", "note": "The Si is on or near a site of its own, 1.8 Å from the nearest part of the defect, and has 1 F at 1.78 Å, 3 Si at 2.37 Å and 1 As at 2.63 Å.", "r²SCAN": 0.66, "HSE06": 0.68, "PBEsol": 0.59}, {"member": "B_Si–F_i(0)", "note": "The Si is on or near a site of its own, 1.8 Å from the nearest part of the defect, and has 1 F at 1.77 Å, 1 B at 2.01 Å and 2 Si at 2.37 Å.", "r²SCAN": 1.23, "HSE06": 1.27, "PBEsol": 1.09}, {"member": "Bi_Si–F_i(0)", "note": "The Si is on or near a site of its own, 1.7 Å from the nearest part of the defect, and has 1 F at 1.73 Å, 3 Si at 2.36 Å and 1 Bi at 2.75 Å.", "r²SCAN": 0.61, "HSE06": 0.63, "PBEsol": 0.55}, {"member": "C_Si–F_i(+1)", "note": "The Si is on or near a site of its own, 1.7 Å from the nearest part of the defect, and has 1 F at 1.74 Å, 1 C at 1.93 Å and 2 Si at 2.38 Å.", "r²SCAN": 2.23, "HSE06": 2.29, "PBEsol": 1.98}, {"member": "C_Si–F_i(-1)", "note": "The Si is on or near a site of its own, 1.9 Å from the nearest part of the defect, and has 1 F at 1.89 Å, 1 C at 2.07 Å and 3 Si at 2.42 to 2.46 Å. Another Si's initial-state shift in r²SCAN is the other way, -0.46 eV against this one's +0.59.", "r²SCAN": 0.62, "HSE06": 0.64, "PBEsol": 0.56}, {"member": "Ga_Si–F_i(0)", "note": "The Si is on or near a site of its own, 1.7 Å from the nearest part of the defect, and has 1 F at 1.66 Å and 3 Si at 2.33 Å.", "r²SCAN": 1.13, "HSE06": 1.15, "PBEsol": 0.99}, {"member": "Ge_Si–F_i(+1)", "note": "The Si is on or near a site of its own, 1.7 Å from the nearest part of the defect, and has 1 F at 1.75 Å, 2 Si at 2.32 Å and 1 Ge at 2.36 Å.", "r²SCAN": 1.61, "HSE06": 1.67, "PBEsol": 1.44}, {"member": "Ge_Si–F_i(-1)", "note": "The Si is on or near a site of its own, 1.9 Å from the nearest part of the defect, and has 1 F at 1.88 Å, 3 Si at 2.37 Å and 1 Ge at 2.48 Å.", "HSE06": -0.03}, {"member": "In_Si–F_i(0)", "note": "The Si is on or near a site of its own, 1.7 Å from the nearest part of the defect, and has 1 F at 1.65 Å and 3 Si at 2.33 Å.", "r²SCAN": 1.07, "HSE06": 1.09, "PBEsol": 0.93}, {"member": "N_Si–F_i(0)", "note": "The Si is on or near a site of its own, 1.8 Å from the nearest part of the defect, and has 1 N at 1.84 Å and 3 Si at 2.34 to 2.45 Å.", "r²SCAN": 0.91, "HSE06": 0.93, "PBEsol": 0.83}, {"member": "Pt_Si–F_i(+1)", "note": "The Si is on or near a site of its own, 1.6 Å from the nearest part of the defect, and has 1 F at 1.63 Å and 3 Si at 2.33 Å.", "r²SCAN": 1.16, "HSE06": 1.16, "PBEsol": 1.03}, {"member": "Pt_Si–F_i(-1)", "note": "The Si is bonded to the defect's own Si, and has 3 Si at 2.25 to 2.31 Å and 1 Pt at 2.41 Å. Another Si's initial-state shift in r²SCAN is the other way, +0.54 eV against this one's -0.93.", "r²SCAN": -1.03, "HSE06": -1.06, "PBEsol": -0.94}, {"member": "S_Si–F_i(+1)", "note": "The Si is on or near a site of its own, 2.3 Å from the nearest part of the defect, and has 1 S at 2.30 Å and 3 Si at 2.34 to 2.37 Å.", "r²SCAN": 1.04, "HSE06": 1.12, "PBEsol": 0.94}, {"member": "Sb_Si–F_i(0)", "note": "The Si is on or near a site of its own, 1.8 Å from the nearest part of the defect, and has 1 F at 1.76 Å, 3 Si at 2.36 Å and 1 Sb at 2.71 Å.", "r²SCAN": 0.57, "HSE06": 0.59, "PBEsol": 0.51}, {"member": "Se_Si–F_i(+1)", "note": "The Si is on or near a site of its own, 2.4 Å from the nearest part of the defect, and has 3 Si at 2.35 to 2.36 Å and 1 Se at 2.41 Å.", "r²SCAN": 0.87, "HSE06": 0.93, "PBEsol": 0.77}, {"member": "Sn_Si–F_i(-1)", "note": "The Si is on or near a site of its own, 1.8 Å from the nearest part of the defect, and has 1 F at 1.82 Å, 3 Si at 2.36 Å and 1 Sn at 2.61 Å.", "HSE06": -0.07}, {"member": "Te_Si–F_i(+1)", "note": "The Si is on or near a site of its own, 2.6 Å from the nearest part of the defect, and has 3 Si at 2.34 to 2.35 Å and 1 Te at 2.60 Å.", "r²SCAN": 0.95, "HSE06": 1.01, "PBEsol": 0.87}, {"member": "Zn_Si–F_i(-1)", "note": "The Si is on or near a site of its own, 2.3 Å from the nearest part of the defect, and has 3 Si at 2.31 to 2.34 Å, 1 Zn at 2.33 Å and 1 F at 2.94 Å.", "r²SCAN": -1.1, "HSE06": -1.14, "PBEsol": -0.99}]}]}